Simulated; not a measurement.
{"material": "R-3c TeO₃(11-20) on P-4m2 AlInAs₂(100) [zincblende (110)]", "family": "junctions of semiconductors and insulators", "design": {"substrate": "AlInAs2", "film": "TeO3", "fit": 1}, "method": "One abrupt interface between two stoichiometric slabs in vacuum, at 0 K, with the film strained to the substrate. Indices are on the axes of each space group's standard setting. Each crystal was relaxed beforehand in r²SCAN+rVV10 in VASP. The learned potential PET-MAD ranked its faces and endings, and with D3 chose the arrangement, and but for magnetic metals and some other magnets set the film's thinning and inner displacements and each slab's far face, which DFT holds as they are. r²SCAN+rVV10 in our DFT code (PAW, 480 eV, dipole correction) relaxed up to 6 Å on each side of the interface, and the same atoms of each slab alone, for up to three pairs of endings. The values are those of the pair with the highest work of separation less the cost of its two cuts, which is the potential's less what the bare slabs gain in DFT. Band edges are those of the unstrained bulk crystals in HSE06, plus any spin–orbit shift from r²SCAN in VASP, lined up by the atoms' potentials in each slab's middle, and followed to the interface along any field there.", "check_against_measurements": {"summary": "The valence offsets were compared with published measurements on 103 pairs, whatever face was measured, and the conduction offsets on 40, many of them derived from measured gaps. They were 0.91 and 0.93 eV off (root mean square). Half of the valence offsets were within 0.38 eV, but 19 missed by over 1 eV, and the worst by 3.9 eV. Sorted afterwards, those with a face that is said to be made neutral by a partly filled plane, or with a warning of a field, did no better than predicting no change, and those with a gap of over 6 eV were about 1.2 eV off. The work and the dipole are unchecked. About a fifth of the library was added after this comparison: most of its magnets, ordered alloys and semimetals, every crystal of over 24 atoms, and those with Pr, Nd or a noble gas.", "properties": {"valence offset": {"bar": "missed, with a mean error in a change of 0.92 eV, against a bar of 0.35 and 1.76 for predicting no change", "least_change_taken_as_resolved": "0.95 eV"}, "conduction offset": {"bar": "missed, with a mean error in a change of 0.70 eV, against a bar of 0.35 and 1.42 for predicting no change", "least_change_taken_as_resolved": "0.95 eV"}}}, "known_limit": "Our DFT code often warns that a k-mesh, which is shifted off Γ, lacks the crystal's symmetry. For 107 bulk crystals with that warning, the HSE06 gaps were within 0.1 eV of VASP's. Its effect on the slabs is untested.", "warnings": ["Under this face, AlInAs₂'s ordered cell has planes with unlike shares of In and Al, where a random alloy's are alike. So its bare levels and the values belong to this ordering and ending, and needn't be the alloy's.", "AlInAs₂ is a small ordered cell, which stands for a crystal whose mixed atoms are usually disordered. Its gap and band edges may differ from a random one's by a few tenths of an eV.", "Nothing tests how far the two crystals would react in time, or whether this interface could be grown. Other faces, endings or oxygen contents can give very different values."], "caution": "Some of these results are doubtful; see the notes after them.", "substrate": {"formula": "AlInAs2", "space_group": "P-4m2", "lattice_lengths_A": [4.14, 4.14, 5.898], "face": "(100)", "cells_in_the_ending": 1, "outer_planes_before_relaxing": "AlAs, InAs at 2.1 Å", "on_the_relaxed_bare_face": "each element's outermost atom lies at a depth of 0.0 Å for As, 0.8 Å for Al and 2.2 Å for In", "hse06_gap_eV": 1.4, "r2scan_rvv10_gap_without_spin_orbit_coupling_eV": 1.22, "spin_orbit_coupling_included": true, "bare_ionisation_energy_eV": 5.44, "bare_electron_affinity_eV": 4.05}, "film": {"formula": "TeO3", "space_group": "R-3c", "lattice_lengths_A": [4.883, 4.883, 13.041], "face": "(11-20)", "cells_in_the_ending": 1, "outer_planes_before_relaxing": "O₃, Te₂ at 0.9 Å, O₃ at 1.7 Å, O₃ at 2.5 Å", "on_the_relaxed_bare_face": "each element's outermost atom lies at a depth of 0.0 Å for O and 1.5 Å for Te", "note": "The lattice lengths are the unstrained crystal's, and the bare levels the strained film's.", "hse06_gap_eV": 3.15, "r2scan_rvv10_gap_without_spin_orbit_coupling_eV": 2.13, "spin_orbit_coupling_included": true, "bare_ionisation_energy_eV": 11.35, "bare_electron_affinity_eV": 8.2}, "fit": "2 cells of TeO₃(11-20) on 3 of AlInAs₂(100), with [2-201] along [011], in 73.3 Å² and 200 atoms; the film is strained by +3.9% and −4.1% in the plane and +0.7% along its normal", "values": {"valence_offset_eV": -2.92, "conduction_offset_eV": -1.18, "work_of_separation_J_per_m2": 3.03, "shortest_distance_across_A": 1.68, "interface_dipole_eV": 2.98, "alignment": "staggered (type II), with the lower conduction edge in TeO₃ and the higher valence edge in AlInAs₂"}, "standard_errors": {"work_of_separation_J_per_m2": 0.09, "valence_offset_eV": 0.28, "conduction_offset_eV": 0.28, "interface_dipole_eV": 0.57, "shortest_distance_across_A": 0.02}, "definitions": {"valence_offset_eV": "The film's valence edge less the substrate's.", "conduction_offset_eV": "The film's conduction edge less the substrate's.", "work_of_separation_J_per_m2": "The energy to part the interface into two relaxed slabs, with the film still strained.", "shortest_distance_across_A": "The shortest distance between an atom of the substrate and one of the film.", "interface_dipole_eV": "How far joining raises the film's levels against the substrate's, from where a common vacuum level puts them.", "standard_errors": "Rough allowances for tied endings, a field in a slab, charge in r²SCAN's bands or a semimetal's gap on the k-mesh. They aren't statistical, and leave out the method's own error."}, "search": ["the learned potential PET-MAD, with D3's dispersion, relaxed 48 placings of 4 pairs of endings, and has a work of separation of 3.26 J/m² for this one", "AlInAs₂ ends, before relaxing and in one cell of its face, in AlAs, InAs at 2.1 Å", "TeO₃ ends, before relaxing and in one cell of its face, in O₃, Te₂ at 0.9 Å, O₃ at 1.7 Å, O₃ at 2.5 Å", "AlInAs₂'s indices are on its ordered cell's axes, and its (100) is the (110) face of its parent zincblende"], "other_endings": ["in the same DFT with TeO₃ ending in O, O₂ at 0.8 Å, Te₂ at 1.6 Å, O₃ at 2.4 Å (the cut goes through a plane of O₃, and leaves it partly filled, with O), which ranks 0.01 J/m² behind: valence offset −2.36 eV, conduction offset −0.61 eV, dipole +1.84 eV and work of separation 2.86 J/m², with a bare ionisation energy of 9.65 eV for TeO₃ and O–Al nearest across (its joined cell's furthest atom, of O, moved 1.69 Å; less sure, for states deep in a bare slab's gap, a rearranged joined cell, a rearranged bare slab and the start of a reaction or of mixing)", "in the same DFT with AlInAs₂ ending in InAs, AlAs at 2.1 Å and TeO₃ ending in O, O₂ at 0.8 Å, Te₂ at 1.6 Å, O₃ at 2.4 Å (the cut goes through a plane of O₃, and leaves it partly filled, with O), which ranks 0.77 J/m² behind: valence offset −2.65 eV, conduction offset −0.90 eV, dipole +1.66 eV and work of separation 2.11 J/m², with a bare ionisation energy of 5.33 eV for AlInAs₂, a bare ionisation energy of 9.65 eV for TeO₃ and O–As nearest across (its joined cell's furthest atom, of O, moved 1.70 Å; less sure, for states deep in a bare slab's gap, a rearranged joined cell, a rearranged bare slab and the start of a reaction or of mixing)", "another pair of endings ties with the first, in this ranking or in the potential's alone, so its values could have come first"], "bonding": "shortest distance across 1.68 Å (O–Al, the film's atom first); contacts within 1.17 times their covalent radii and 0.7 Å of both atoms' shortest: O–Al 8.2 per nm² at 1.68–1.75 Å, O–As 4.1 per nm² at 1.79–1.92 Å", "structure": {"cell_A": [[4.14, 5.898, 0.0], [-8.28, 5.898, 0.0], [0.0, 0.0, 60.48]], "symbols": "In As Al As In As Al As In As Al As In As Al As In As Al As In As Al As In As Al As In As Al As In As Al As In As Al As In As Al As In As Al As In As Al As In As Al As In As Al As In As Al As In As Al As In As Al As O O O Te Te O O O O O O Te Te O O O O O O Te Te O O O O O O Te Te O O O O O O Te Te O O O O O O Te Te O O O O O O Te Te O O O O O O Te Te O O O O O O Te Te O O O O O O Te Te O O O O O O Te Te O O O O O O Te Te O O O O O O Te Te O O O O O O Te Te O O O O O O Te Te O O O O O O Te Te O O O", "substrate_atoms": 72, "positions_from_the_learned_potential_A": [[-4.14, 5.46, 8.55], [-2.07, 9.97, 7.89], [-2.07, 8.85, 10.07], [-4.14, 7.5, 10.14], [-4.14, 5.88, 12.23], [-2.07, 10.16, 12.19], [-2.07, 8.85, 14.28], [-4.14, 7.5, 14.28], [-4.14, 5.9, 16.35], [-2.07, 10.2, 16.35], [-2.07, 8.85, 18.42], [-4.14, 7.5, 18.42], [-4.14, 5.9, 20.49], [-2.07, 10.2, 20.49], [-2.07, 8.85, 22.56], [-4.14, 7.5, 22.56], [-4.14, 5.9, 24.63], [-2.07, 10.2, 24.63], [-2.11, 8.7, 26.57], [-4.21, 7.4, 26.79], [-4.35, 5.71, 28.9], [-2.16, 9.84, 28.63], [-2.38, 8.96, 31.06], [-5.21, 7.09, 31.07], [-4.14, 11.36, 8.55], [2.07, 4.08, 7.89], [-6.21, 8.85, 10.07], [0.0, 1.6, 10.14], [-4.14, 11.78, 12.23], [2.07, 4.27, 12.19], [2.07, 2.95, 14.28], [0.0, 1.6, 14.28], [0.0, 0.0, 16.35], [2.07, 4.3, 16.35], [2.07, 2.95, 18.42], [0.0, 1.6, 18.42], [0.0, 0.0, 20.49], [2.07, 4.3, 20.49], [2.07, 2.95, 22.56], [0.0, 1.6, 22.56], [0.0, 0.0, 24.63], [2.07, 4.3, 24.63], [2.08, 3.0, 26.75], [0.02, 1.65, 26.71], [-8.15, 5.83, 28.66], [2.07, 4.48, 28.79], [1.86, 3.57, 31.07], [-7.5, 6.26, 31.17], [-0.0, 5.46, 8.55], [-2.07, 4.08, 7.89], [-2.07, 2.95, 10.07], [0.0, 7.5, 10.14], [0.0, 5.88, 12.23], [-2.07, 4.27, 12.19], [-2.07, 2.95, 14.28], [0.0, 7.5, 14.28], [-0.0, 5.9, 16.35], [-2.07, 4.3, 16.35], [-2.07, 2.95, 18.42], [0.0, 7.5, 18.42], [-0.0, 5.9, 20.49], [-2.07, 4.3, 20.49], [-2.07, 2.95, 22.56], [0.0, 7.5, 22.56], [-0.0, 5.9, 24.63], [-2.07, 4.3, 24.63], [-2.05, 3.02, 26.72], [0.06, 7.55, 26.61], [0.06, 6.26, 28.88], [-1.98, 4.56, 28.7], [-1.43, 3.23, 30.62], [0.03, 8.52, 30.35], [-2.02, 4.29, 52.59], [2.18, 7.24, 52.54], [0.04, 5.81, 51.75], [1.16, 7.26, 51.07], [-1.06, 4.34, 51.08], [-2.04, 2.86, 50.23], [0.61, 3.7, 50.32], [-0.51, 7.89, 50.31], [1.54, 6.26, 49.49], [-1.45, 5.33, 49.5], [-4.1, 4.33, 49.29], [-3.08, 5.81, 48.61], [-0.97, 8.74, 48.61], [-2.03, 7.27, 47.93], [0.64, 8.19, 47.72], [-0.54, 3.41, 47.73], [-2.6, 4.86, 47.01], [2.7, 6.74, 47.01], [0.05, 5.8, 46.78], [1.08, 7.27, 46.09], [-0.99, 4.32, 46.09], [-2.03, 2.85, 45.43], [0.64, 3.77, 45.23], [-0.55, 7.83, 45.23], [1.52, 6.36, 44.48], [-1.43, 5.24, 44.49], [-4.09, 4.32, 44.29], [-3.06, 5.8, 43.63], [-0.99, 8.75, 43.63], [-2.03, 7.28, 42.97], [0.64, 8.19, 42.77], [-0.55, 3.4, 42.77], [-2.62, 4.88, 42.03], [2.71, 6.71, 42.03], [0.05, 5.8, 41.83], [1.08, 7.27, 41.17], [-0.99, 4.32, 41.17], [-2.03, 2.85, 40.51], [0.64, 3.77, 40.31], [-0.55, 7.83, 40.31], [1.52, 6.36, 39.57], [-1.43, 5.24, 39.57], [-4.09, 4.32, 39.37], [-3.06, 5.8, 38.71], [-0.99, 8.75, 38.71], [-2.01, 7.27, 38.0], [0.65, 8.26, 37.81], [-0.53, 3.38, 37.75], [-2.62, 4.92, 37.05], [2.73, 6.7, 37.06], [0.08, 5.82, 36.92], [1.12, 7.28, 36.25], [-1.01, 4.4, 36.18], [-2.05, 2.86, 35.48], [0.68, 3.84, 35.36], [-0.56, 7.8, 35.4], [1.46, 6.37, 34.52], [-1.42, 5.22, 34.52], [-4.04, 4.36, 34.34], [0.86, 2.67, 33.9], [3.12, 5.8, 33.76], [2.1, 4.26, 32.64], [-2.67, 2.49, 31.54], [0.2, 3.08, 30.96], [-6.16, 7.24, 52.59], [-1.96, 10.19, 52.54], [-4.1, 8.76, 51.75], [-2.98, 10.21, 51.07], [-5.2, 7.29, 51.08], [-6.18, 5.81, 50.23], [-3.53, 6.64, 50.32], [-4.65, 10.84, 50.31], [-2.6, 9.21, 49.49], [-5.59, 8.28, 49.5], [0.04, 1.38, 49.29], [1.06, 2.86, 48.61], [3.17, 5.79, 48.61], [2.11, 4.32, 47.93], [-3.5, 11.14, 47.72], [-4.68, 6.36, 47.73], [-6.74, 7.81, 47.01], [-1.44, 9.68, 47.01], [-4.09, 8.75, 46.78], [-3.06, 10.22, 46.09], [-5.13, 7.27, 46.09], [-6.17, 5.8, 45.43], [-3.5, 6.72, 45.23], [-4.69, 10.78, 45.23], [-2.62, 9.31, 44.48], [-5.57, 8.19, 44.49], [0.05, 1.37, 44.29], [1.08, 2.85, 43.63], [3.15, 5.8, 43.63], [2.11, 4.33, 42.97], [-3.5, 11.14, 42.77], [-4.69, 6.35, 42.77], [-6.76, 7.83, 42.03], [-1.43, 9.66, 42.03], [-4.09, 8.75, 41.83], [-3.06, 10.22, 41.17], [-5.13, 7.27, 41.17], [-6.17, 5.8, 40.51], [-3.5, 6.72, 40.31], [-4.69, 10.78, 40.31], [-2.62, 9.31, 39.57], [-5.57, 8.19, 39.57], [0.05, 1.37, 39.37], [1.08, 2.85, 38.71], [3.15, 5.8, 38.71], [2.14, 4.31, 38.0], [-3.53, 11.17, 37.75], [-4.65, 6.31, 37.73], [-6.7, 7.81, 37.06], [-1.44, 9.67, 37.06], [-4.04, 8.68, 36.81], [-3.06, 10.2, 36.2], [-5.12, 7.24, 36.14], [-6.14, 5.74, 35.45], [-3.54, 6.81, 35.02], [-4.72, 10.56, 35.21], [-2.58, 9.33, 34.48], [-5.66, 8.13, 34.47], [-0.01, 1.25, 34.81], [-3.13, 5.87, 33.4], [-0.9, 8.78, 33.84], [-2.82, 7.66, 32.07], [-3.09, 10.44, 31.58], [-4.95, 6.08, 32.52]], "relaxed_positions_A": [[-4.14, 5.46, 8.55], [-2.07, 9.97, 7.89], [-2.07, 8.85, 10.07], [-4.14, 7.5, 10.14], [-4.14, 5.88, 12.23], [-2.07, 10.16, 12.19], [-2.07, 8.85, 14.28], [-4.14, 7.5, 14.28], [-4.14, 5.9, 16.35], [-2.07, 10.2, 16.35], [-2.07, 8.85, 18.42], [-4.14, 7.5, 18.42], [-4.14, 5.9, 20.49], [-2.07, 10.2, 20.49], [-2.07, 8.85, 22.56], [-4.14, 7.5, 22.56], [-4.14, 5.9, 24.63], [-2.07, 10.2, 24.63], [-2.1, 8.71, 26.57], [-4.22, 7.42, 26.77], [-4.35, 5.67, 28.81], [-2.18, 9.83, 28.67], [-2.41, 8.91, 31.11], [-5.23, 7.1, 30.97], [-4.14, 11.36, 8.55], [2.07, 4.08, 7.89], [-6.21, 8.85, 10.07], [0.0, 1.6, 10.14], [-4.14, 11.78, 12.23], [2.07, 4.27, 12.19], [2.07, 2.95, 14.28], [0.0, 1.6, 14.28], [0.0, 0.0, 16.35], [2.07, 4.3, 16.35], [2.07, 2.95, 18.42], [0.0, 1.6, 18.42], [0.0, 0.0, 20.49], [2.07, 4.3, 20.49], [2.07, 2.95, 22.56], [0.0, 1.6, 22.56], [0.0, 0.0, 24.63], [2.07, 4.3, 24.63], [2.07, 3.01, 26.75], [0.01, 1.65, 26.73], [-8.15, 5.82, 28.68], [2.05, 4.49, 28.79], [1.81, 3.55, 31.04], [-7.51, 6.24, 31.22], [-0.0, 5.46, 8.55], [-2.07, 4.08, 7.89], [-2.07, 2.95, 10.07], [0.0, 7.5, 10.14], [0.0, 5.88, 12.23], [-2.07, 4.27, 12.19], [-2.07, 2.95, 14.28], [0.0, 7.5, 14.28], [0.0, 5.9, 16.35], [-2.07, 4.3, 16.35], [-2.07, 2.95, 18.42], [0.0, 7.5, 18.42], [0.0, 5.9, 20.49], [-2.07, 4.3, 20.49], [-2.07, 2.95, 22.56], [0.0, 7.5, 22.56], [0.0, 5.9, 24.63], [-2.07, 4.3, 24.63], [-2.06, 3.01, 26.72], [0.05, 7.53, 26.63], [0.02, 6.23, 28.89], [-1.99, 4.53, 28.7], [-1.5, 3.19, 30.65], [-0.04, 8.44, 30.38], [-2.0, 4.28, 52.55], [2.19, 7.23, 52.5], [0.05, 5.8, 51.71], [1.18, 7.25, 51.03], [-1.05, 4.33, 51.04], [-2.02, 2.85, 50.19], [0.62, 3.69, 50.28], [-0.5, 7.88, 50.27], [1.56, 6.26, 49.45], [-1.44, 5.32, 49.46], [-4.09, 4.32, 49.25], [-3.07, 5.8, 48.57], [-0.95, 8.73, 48.56], [-2.01, 7.26, 47.89], [0.65, 8.18, 47.68], [-0.53, 3.4, 47.68], [-2.58, 4.85, 46.97], [2.71, 6.73, 46.96], [0.06, 5.79, 46.74], [1.1, 7.26, 46.05], [-0.97, 4.32, 46.05], [-2.01, 2.84, 45.39], [0.66, 3.76, 45.19], [-0.53, 7.82, 45.18], [1.54, 6.35, 44.44], [-1.41, 5.23, 44.44], [-4.07, 4.31, 44.24], [-3.04, 5.79, 43.59], [-0.97, 8.74, 43.59], [-2.01, 7.27, 42.93], [0.66, 8.18, 42.73], [-0.53, 3.39, 42.73], [-2.6, 4.87, 41.98], [2.73, 6.7, 41.99], [0.07, 5.79, 41.78], [1.1, 7.26, 41.13], [-0.97, 4.32, 41.13], [-2.01, 2.84, 40.47], [0.66, 3.76, 40.27], [-0.53, 7.82, 40.27], [1.54, 6.35, 39.52], [-1.41, 5.23, 39.53], [-4.07, 4.31, 39.32], [-3.04, 5.79, 38.67], [-0.97, 8.74, 38.67], [-2.0, 7.27, 38.0], [0.65, 8.24, 37.8], [-0.49, 3.39, 37.74], [-2.57, 4.9, 37.06], [2.72, 6.7, 37.06], [0.11, 5.81, 36.91], [1.12, 7.27, 36.23], [-0.98, 4.4, 36.15], [-2.03, 2.85, 35.51], [0.69, 3.79, 35.37], [-0.51, 7.83, 35.4], [1.47, 6.35, 34.54], [-1.38, 5.22, 34.53], [-4.03, 4.4, 34.32], [0.84, 2.66, 33.87], [3.11, 5.79, 33.72], [2.07, 4.21, 32.65], [-2.7, 2.42, 31.61], [0.14, 3.09, 30.98], [-6.14, 7.23, 52.55], [-1.95, 10.18, 52.5], [-4.09, 8.75, 51.71], [-2.96, 10.2, 51.03], [-5.19, 7.28, 51.04], [-6.16, 5.8, 50.19], [-3.52, 6.64, 50.28], [-4.63, 10.83, 50.27], [-2.58, 9.2, 49.45], [-5.58, 8.27, 49.46], [0.05, 1.37, 49.25], [1.07, 2.85, 48.57], [3.19, 5.78, 48.56], [2.13, 4.31, 47.89], [-3.49, 11.13, 47.68], [-4.67, 6.35, 47.68], [-6.72, 7.8, 46.97], [-1.43, 9.68, 46.96], [-4.08, 8.74, 46.74], [-3.04, 10.21, 46.05], [-5.11, 7.26, 46.05], [-6.15, 5.79, 45.39], [-3.48, 6.71, 45.19], [-4.67, 10.77, 45.18], [-2.6, 9.3, 44.44], [-5.55, 8.18, 44.44], [0.07, 1.36, 44.24], [1.1, 2.84, 43.59], [3.17, 5.79, 43.59], [2.13, 4.32, 42.93], [-3.48, 11.13, 42.73], [-4.67, 6.34, 42.73], [-6.74, 7.82, 41.98], [-1.41, 9.65, 41.99], [-4.07, 8.74, 41.78], [-3.04, 10.21, 41.13], [-5.11, 7.26, 41.13], [-6.15, 5.79, 40.47], [-3.48, 6.71, 40.27], [-4.67, 10.77, 40.27], [-2.6, 9.3, 39.52], [-5.55, 8.18, 39.53], [0.07, 1.36, 39.32], [1.1, 2.84, 38.67], [3.17, 5.79, 38.67], [2.16, 4.3, 38.0], [-3.54, 11.14, 37.72], [-4.6, 6.32, 37.69], [-6.66, 7.8, 37.06], [-1.46, 9.67, 37.07], [-4.03, 8.68, 36.78], [-3.05, 10.19, 36.15], [-5.09, 7.24, 36.09], [-6.13, 5.74, 35.46], [-3.56, 6.81, 34.99], [-4.68, 10.54, 35.16], [-2.51, 9.32, 34.5], [-5.69, 8.11, 34.47], [-0.01, 1.21, 34.78], [-3.15, 5.93, 33.32], [-0.82, 8.8, 33.81], [-2.81, 7.71, 32.31], [-3.11, 10.41, 31.64], [-4.92, 6.08, 32.46]], "largest_force_eV_per_A": 0.076}, "notes_on_the_results": {"warnings": ["Alone, the slab of TeO₃ has states deep in its gap, as a face that isn't fully reconstructed does. Its bare levels, the dipole and the work may therefore be far from a real surface's, and so may the line-up where the crystals hardly bond.", "The joined cell has rearranged, moving an atom of As in AlInAs₂ by 1.5 Å and an atom of O in TeO₃ by 2.0 Å, and another search could end elsewhere.", "The crystals have begun to react or mix, and the values include that. These atoms have lost at least half of their shortest bonds to their own crystal, and are bonded to the other: 1 As of AlInAs₂ (from Al to O) and 4 O of TeO₃ (from Te to Al)."]}, "run_times": ["structure search with the learned potential PET-MAD and D3 (200 atoms): 674 s on 16 vCPUs (Intel Xeon).", "r²SCAN+rVV10 potentials and edges of a bulk crystal in our DFT code, 2 runs (4 to 8 atoms): 4 to 7 s each on 16 vCPUs (AMD EPYC, Intel Xeon).", "HSE06 band edges of a bulk crystal in our DFT code, 2 runs (4 to 8 atoms): 7 to 11 s each on 16 vCPUs (AMD EPYC).", "r²SCAN+rVV10 relaxation of a slab in our DFT code, 7 runs (72 to 200 atoms): 25 to 1,373 s each on 16 vCPUs (AMD EPYC, Intel Xeon).", "r²SCAN+rVV10 single point of a slab in our DFT code, 7 runs (72 to 200 atoms): 96 to 372 s each on 16 vCPUs (Intel Xeon)."]}